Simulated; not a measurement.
{"material": "Fm-3m ZrO₂(110) on Cm ScAl₃N₄(010) [wurtzite (11-20)]", "family": "junctions of semiconductors and insulators", "design": {"substrate": "ScAl3N4", "film": "ZrO2 Fm-3m", "fit": 1}, "method": "One abrupt interface between two stoichiometric slabs in vacuum, at 0 K, with the film strained to the substrate. Indices are on the axes of each space group's standard setting. Each crystal was relaxed beforehand in r²SCAN+rVV10 in VASP. The learned potential PET-MAD ranked its faces and endings, and with D3 chose the arrangement, and but for magnetic metals and some other magnets set the film's thinning and inner displacements and each slab's far face, which DFT holds as they are. r²SCAN+rVV10 in our DFT code (PAW, 480 eV, dipole correction) relaxed up to 6 Å on each side of the interface, and the same atoms of each slab alone, for up to three pairs of endings. The values are those of the pair with the highest work of separation less the cost of its two cuts, which is the potential's less what the bare slabs gain in DFT. Band edges are those of the unstrained bulk crystals in HSE06, plus any spin–orbit shift from r²SCAN in VASP, lined up by the atoms' potentials in each slab's middle, and followed to the interface along any field there.", "check_against_measurements": {"summary": "The valence offsets were compared with published measurements on 103 pairs, whatever face was measured, and the conduction offsets on 40, many of them derived from measured gaps. They were 0.91 and 0.93 eV off (root mean square). Half of the valence offsets were within 0.38 eV, but 19 missed by over 1 eV, and the worst by 3.9 eV. Sorted afterwards, those with a face that is said to be made neutral by a partly filled plane, or with a warning of a field, did no better than predicting no change, and those with a gap of over 6 eV were about 1.2 eV off. The work and the dipole are unchecked. About a fifth of the library was added after this comparison: most of its magnets, ordered alloys and semimetals, every crystal of over 24 atoms, and those with Pr, Nd or a noble gas.", "properties": {"valence offset": {"bar": "missed, with a mean error in a change of 0.92 eV, against a bar of 0.35 and 1.76 for predicting no change", "least_change_taken_as_resolved": "0.95 eV"}, "conduction offset": {"bar": "missed, with a mean error in a change of 0.70 eV, against a bar of 0.35 and 1.42 for predicting no change", "least_change_taken_as_resolved": "0.95 eV"}}}, "known_limit": "Our DFT code often warns that a k-mesh, which is shifted off Γ, lacks the crystal's symmetry. For 107 bulk crystals with that warning, the HSE06 gaps were within 0.1 eV of VASP's. Its effect on the slabs is untested.", "warnings": ["ScAl₃N₄ is a small ordered cell, which stands for a crystal whose mixed atoms are usually disordered. Its gap and band edges may differ from a random one's by a few tenths of an eV.", "Nothing tests how far the two crystals would react in time, or whether this interface could be grown. Other faces, endings or oxygen contents can give very different values."], "caution": "Some of these results are doubtful; see the notes after them.", "substrate": {"formula": "ScAl3N4", "space_group": "Cm", "lattice_lengths_A": [11.554, 3.202, 5.592], "face": "(010)", "cells_in_the_ending": 1, "outer_planes_before_relaxing": "ScAl₃N₄, ScAl₃N₄ at 1.6 Å", "on_the_relaxed_bare_face": "each element's outermost atom lies at a depth of 0.0 Å for Sc, 0.1 Å for N and 0.4 Å for Al", "hse06_gap_eV": 5.04, "r2scan_rvv10_gap_without_spin_orbit_coupling_eV": 4.23, "spin_orbit_coupling_included": false, "bare_ionisation_energy_eV": 6.02, "bare_electron_affinity_eV": 0.98}, "film": {"formula": "ZrO2", "space_group": "Fm-3m", "lattice_lengths_A": [5.081, 5.081, 5.081], "face": "(110)", "cells_in_the_ending": 1, "outer_planes_before_relaxing": "ZrO₂, ZrO₂ at 1.8 Å", "on_the_relaxed_bare_face": "each element's outermost atom lies at a depth of 0.0 Å for O and 0.3 Å for Zr", "note": "The lattice lengths are the unstrained crystal's, and the bare levels the strained film's.", "hse06_gap_eV": 5.0, "r2scan_rvv10_gap_without_spin_orbit_coupling_eV": 3.89, "spin_orbit_coupling_included": true, "bare_ionisation_energy_eV": 6.37, "bare_electron_affinity_eV": 1.37}, "fit": "6 cells of ZrO₂(110) on 2 of ScAl₃N₄(010), with [001] along [101], in 113.1 Å² and 390 atoms; the film is strained by +3.8% and −0.5% in the plane and −1.8% along its normal", "values": {"valence_offset_eV": -1.26, "conduction_offset_eV": -1.3, "work_of_separation_J_per_m2": 2.12, "shortest_distance_across_A": 1.76, "interface_dipole_eV": -0.91, "alignment": "staggered (type II), with the lower conduction edge in ZrO₂ and the higher valence edge in ScAl₃N₄"}, "standard_errors": {}, "definitions": {"valence_offset_eV": "The film's valence edge less the substrate's.", "conduction_offset_eV": "The film's conduction edge less the substrate's.", "work_of_separation_J_per_m2": "The energy to part the interface into two relaxed slabs, with the film still strained.", "shortest_distance_across_A": "The shortest distance between an atom of the substrate and one of the film.", "interface_dipole_eV": "How far joining raises the film's levels against the substrate's, from where a common vacuum level puts them."}, "search": ["the learned potential PET-MAD, with D3's dispersion, relaxed 32 placings, and has a work of separation of 2.26 J/m² for this one", "ScAl₃N₄ ends, before relaxing and in one cell of its face, in ScAl₃N₄, ScAl₃N₄ at 1.6 Å", "ZrO₂ ends, before relaxing and in one cell of its face, in ZrO₂, ZrO₂ at 1.8 Å", "ScAl₃N₄'s indices are on its ordered cell's axes, and its (010) is the (11-20) face of its parent wurtzite"], "other_endings": [], "bonding": "shortest distance across 1.76 Å (O–Al, the film's atom first); contacts within 1.17 times their covalent radii and 0.7 Å of both atoms' shortest: O–Al 5.3 per nm² at 1.76–1.87 Å, O–Sc 2.7 per nm² at 2.00–2.44 Å, Zr–N 7.1 per nm² at 2.20–2.77 Å", "structure": {"cell_A": [[0.0, 10.111, 0.0], [-11.184, 0.0, 0.0], [0.0, 0.0, 51.2]], "symbols": "Sc Al Al Al N N N N Sc Al Al Al N N N N Sc Al Al Al N N N N Sc Al Al Al N N N N Sc Al Al Al N N N N Sc Al Al Al N N N N Sc Al Al Al N N N N Sc Al Al Al N N N N Sc Al Al Al N N N N Sc Al Al Al N N N N Sc Al Al Al N N N N Sc Al Al Al N N N N Sc Al Al Al N N N N Sc Al Al Al N N N N Sc Al Al Al N N N N Sc Al Al Al N N N N Sc Al Al Al N N N N Sc Al Al Al N N N N Sc Al Al Al N N N N Sc Al Al Al N N N N Sc Al Al Al N N N N Sc Al Al Al N N N N Sc Al Al Al N N N N Sc Al Al Al N N N N Zr O O Zr O O Zr O O Zr O O Zr O O Zr O O Zr O O Zr O O Zr O O Zr O O Zr O O Zr O O Zr O O Zr O O Zr O O Zr O O Zr O O Zr O O Zr O O Zr O O Zr O O Zr O O Zr O O Zr O O Zr O O Zr O O Zr O O Zr O O Zr O O Zr O O Zr O O Zr O O Zr O O Zr O O Zr O O Zr O O Zr O O Zr O O Zr O O Zr O O Zr O O Zr O O Zr O O Zr O O Zr O O Zr O O Zr O O Zr O O Zr O O Zr O O Zr O O Zr O O Zr O O Zr O O Zr O O Zr O O Zr O O Zr O O Zr O O Zr O O Zr O O Zr O O Zr O O Zr O O Zr O O Zr O O", "substrate_atoms": 192, "positions_from_the_learned_potential_A": [[-2.88, 4.99, 6.84], [-1.11, 2.71, 7.42], [-2.58, 0.13, 7.29], [-1.18, 7.66, 7.33], [-0.95, 4.47, 7.13], [-2.73, 1.93, 7.21], [-1.04, 9.41, 6.92], [-2.81, 6.93, 7.2], [-5.57, 10.06, 8.52], [-3.72, 7.6, 8.66], [-5.61, 5.1, 8.62], [-3.76, 2.55, 8.66], [-3.59, 9.51, 8.66], [-5.59, 7.06, 8.67], [-3.86, 4.41, 8.54], [-5.59, 2.03, 8.72], [-2.82, 5.04, 10.2], [-0.91, 2.62, 10.31], [-2.75, 0.04, 10.26], [-0.96, 7.6, 10.29], [-0.82, 4.52, 10.26], [-2.77, 2.01, 10.27], [-1.01, 9.48, 10.2], [-2.81, 7.12, 10.28], [-5.59, 10.11, 11.85], [-3.69, 7.68, 11.85], [-5.56, 5.11, 11.85], [-3.73, 2.54, 11.85], [-3.59, 9.58, 11.85], [-5.55, 7.07, 11.85], [-3.83, 4.41, 11.85], [-5.59, 2.08, 11.85], [-2.79, 5.05, 13.45], [-0.89, 2.63, 13.45], [-2.76, 0.05, 13.45], [-0.93, 7.6, 13.45], [-0.8, 4.53, 13.45], [-2.76, 2.01, 13.45], [-1.04, 9.47, 13.45], [-2.79, 7.13, 13.45], [-5.59, 10.11, 15.05], [-3.69, 7.68, 15.05], [-5.56, 5.11, 15.05], [-3.73, 2.54, 15.05], [-3.59, 9.58, 15.05], [-5.55, 7.07, 15.05], [-3.83, 4.41, 15.05], [-5.59, 2.08, 15.05], [-2.79, 5.05, 16.65], [-0.89, 2.63, 16.65], [-2.76, 0.05, 16.65], [-0.93, 7.6, 16.65], [-0.8, 4.53, 16.65], [-2.76, 2.01, 16.65], [-1.04, 9.47, 16.65], [-2.79, 7.13, 16.65], [-5.59, 10.11, 18.25], [-3.69, 7.68, 18.25], [-5.56, 5.11, 18.25], [-3.73, 2.54, 18.25], [-3.59, 9.58, 18.25], [-5.55, 7.07, 18.25], [-3.83, 4.41, 18.25], [-5.59, 2.08, 18.25], [-2.8, 5.04, 19.89], [-0.9, 2.62, 19.83], [-2.77, 0.04, 19.86], [-0.94, 7.6, 19.83], [-0.8, 4.52, 19.85], [-2.77, 2.01, 19.83], [-1.04, 9.47, 19.86], [-2.8, 7.12, 19.81], [-5.65, 10.07, 21.59], [-3.71, 7.66, 21.37], [-5.57, 5.1, 21.51], [-3.77, 2.52, 21.4], [-3.67, 9.56, 21.42], [-5.57, 7.07, 21.45], [-3.85, 4.39, 21.5], [-5.62, 2.05, 21.45], [-2.79, 5.0, 23.13], [-0.94, 2.61, 23.0], [-2.78, 10.08, 23.01], [-0.97, 7.59, 23.0], [-0.84, 4.51, 23.01], [-2.84, 1.94, 22.97], [-1.07, 9.45, 22.98], [-2.82, 7.05, 22.91], [-5.23, 0.15, 24.97], [-3.86, 7.56, 24.37], [-5.33, 5.14, 24.78], [-3.99, 2.53, 24.39], [-3.44, 9.35, 24.63], [-5.68, 7.02, 24.61], [-3.63, 4.26, 24.83], [-5.83, 2.16, 24.65], [-8.47, 4.99, 6.84], [-6.7, 2.71, 7.42], [-8.17, 0.13, 7.29], [-6.78, 7.66, 7.33], [-6.54, 4.47, 7.13], [-8.33, 1.93, 7.21], [-6.63, 9.41, 6.92], [-8.4, 6.93, 7.2], [-11.16, 10.06, 8.52], [-9.32, 7.6, 8.66], [-0.02, 5.1, 8.62], [-9.35, 2.55, 8.66], [-9.18, 9.51, 8.66], [-11.18, 7.06, 8.67], [-9.46, 4.41, 8.54], [-11.18, 2.03, 8.72], [-8.41, 5.04, 10.2], [-6.5, 2.62, 10.31], [-8.34, 0.04, 10.26], [-6.55, 7.6, 10.29], [-6.41, 4.52, 10.26], [-8.36, 2.01, 10.27], [-6.6, 9.48, 10.2], [-8.4, 7.12, 10.28], [-11.18, 10.11, 11.85], [-9.28, 7.68, 11.85], [-11.15, 5.11, 11.85], [-9.32, 2.54, 11.85], [-9.19, 9.58, 11.85], [-11.14, 7.07, 11.85], [-9.43, 4.41, 11.85], [-11.18, 2.08, 11.85], [-8.39, 5.05, 13.45], [-6.48, 2.63, 13.45], [-8.35, 0.05, 13.45], [-6.53, 7.6, 13.45], [-6.39, 4.53, 13.45], [-8.35, 2.01, 13.45], [-6.63, 9.47, 13.45], [-8.39, 7.13, 13.45], [-11.18, 10.11, 15.05], [-9.28, 7.68, 15.05], [-11.15, 5.11, 15.05], [-9.32, 2.54, 15.05], [-9.19, 9.58, 15.05], [-11.14, 7.07, 15.05], [-9.43, 4.41, 15.05], [-11.18, 2.08, 15.05], [-8.39, 5.05, 16.65], [-6.48, 2.63, 16.65], [-8.35, 0.05, 16.65], [-6.53, 7.6, 16.65], [-6.39, 4.53, 16.65], [-8.35, 2.01, 16.65], [-6.63, 9.47, 16.65], [-8.39, 7.13, 16.65], [-11.18, 10.11, 18.25], [-9.28, 7.68, 18.25], [-11.15, 5.11, 18.25], [-9.32, 2.54, 18.25], [-9.19, 9.58, 18.25], [-11.14, 7.07, 18.25], [-9.43, 4.41, 18.25], [-11.18, 2.08, 18.25], [-8.39, 5.04, 19.89], [-6.49, 2.61, 19.85], [-8.33, 0.04, 19.85], [-6.53, 7.6, 19.84], [-6.39, 4.53, 19.87], [-8.35, 2.01, 19.82], [-6.6, 9.48, 19.89], [-8.37, 7.11, 19.79], [-11.13, 10.09, 21.45], [-9.28, 7.66, 21.35], [-11.13, 5.1, 21.45], [-9.35, 2.54, 21.39], [-9.13, 9.55, 21.45], [-11.14, 7.06, 21.39], [-9.39, 4.41, 21.54], [-0.02, 2.07, 21.4], [-8.4, 5.0, 23.25], [-6.56, 2.62, 23.0], [-8.36, 10.09, 23.15], [-6.56, 7.59, 23.05], [-6.36, 4.53, 23.17], [-8.35, 1.94, 22.92], [-6.58, 9.48, 23.39], [-8.35, 7.06, 22.87], [-0.19, 0.11, 24.64], [-9.41, 7.62, 24.23], [-0.03, 5.17, 24.61], [-9.42, 2.43, 24.35], [-9.5, 9.44, 24.49], [-11.12, 7.02, 24.47], [-9.57, 4.27, 24.78], [-0.01, 2.08, 24.49], [-2.85, 8.21, 44.11], [-4.71, 9.42, 44.36], [-4.71, 1.96, 44.35], [-4.71, 0.62, 42.74], [-2.85, 1.86, 42.57], [-2.85, 9.49, 42.57], [-2.85, 8.21, 40.74], [-4.71, 9.46, 40.81], [-4.71, 1.91, 40.81], [-4.71, 0.62, 39.06], [-2.85, 1.87, 39.06], [-2.85, 9.49, 39.06], [-2.85, 8.21, 37.29], [-4.71, 9.46, 37.29], [-4.71, 1.9, 37.29], [-4.71, 0.62, 35.53], [-2.85, 1.87, 35.53], [-2.85, 9.49, 35.53], [-2.85, 8.21, 33.77], [-4.71, 9.46, 33.77], [-4.71, 1.9, 33.77], [-4.71, 0.62, 32.0], [-2.85, 1.87, 32.0], [-2.85, 9.49, 32.0], [-2.79, 8.22, 30.26], [-4.48, 9.45, 30.18], [-4.86, 1.87, 30.28], [-4.71, 0.64, 28.5], [-3.34, 2.34, 28.43], [-2.74, 9.88, 28.28], [-2.56, 8.48, 26.69], [-5.32, 9.45, 26.8], [-3.57, 1.71, 25.92], [-2.85, 3.15, 44.11], [-4.71, 4.37, 44.36], [-4.71, 7.01, 44.35], [-4.71, 5.68, 42.74], [-2.85, 6.92, 42.57], [-2.85, 4.43, 42.57], [-2.85, 3.15, 40.74], [-4.71, 4.4, 40.81], [-4.71, 6.97, 40.81], [-4.71, 5.68, 39.06], [-2.85, 6.93, 39.06], [-2.85, 4.43, 39.06], [-2.85, 3.15, 37.29], [-4.71, 4.4, 37.29], [-4.71, 6.96, 37.29], [-4.71, 5.68, 35.53], [-2.85, 6.93, 35.53], [-2.85, 4.43, 35.53], [-2.85, 3.15, 33.77], [-4.71, 4.4, 33.77], [-4.71, 6.96, 33.77], [-4.71, 5.68, 32.0], [-2.85, 6.93, 32.0], [-2.85, 4.43, 32.0], [-2.86, 3.12, 30.28], [-4.46, 4.44, 30.16], [-4.89, 6.91, 30.23], [-4.77, 5.71, 28.5], [-3.2, 7.32, 28.46], [-2.85, 4.81, 28.09], [-2.61, 3.32, 26.65], [-5.74, 4.76, 26.49], [-3.32, 6.89, 25.91], [-6.58, 8.21, 44.11], [-8.44, 9.42, 44.36], [-8.44, 1.96, 44.35], [-8.44, 0.62, 42.74], [-6.57, 1.86, 42.57], [-6.58, 9.49, 42.57], [-6.58, 8.21, 40.74], [-8.44, 9.46, 40.81], [-8.44, 1.91, 40.81], [-8.44, 0.62, 39.06], [-6.58, 1.87, 39.06], [-6.58, 9.49, 39.06], [-6.58, 8.21, 37.29], [-8.44, 9.46, 37.29], [-8.44, 1.9, 37.29], [-8.44, 0.62, 35.53], [-6.58, 1.87, 35.53], [-6.58, 9.49, 35.53], [-6.58, 8.21, 33.77], [-8.44, 9.46, 33.77], [-8.44, 1.9, 33.77], [-8.44, 0.62, 32.0], [-6.58, 1.87, 32.0], [-6.58, 9.49, 32.0], [-6.58, 8.22, 30.27], [-8.58, 9.42, 30.25], [-8.26, 1.87, 30.25], [-8.4, 0.56, 28.56], [-6.47, 2.04, 28.06], [-6.54, 9.92, 29.09], [-6.81, 7.94, 26.38], [-8.21, 9.3, 27.05], [-8.69, 2.01, 25.98], [-6.58, 3.15, 44.11], [-8.44, 4.37, 44.36], [-8.44, 7.01, 44.35], [-8.44, 5.68, 42.74], [-6.57, 6.92, 42.57], [-6.58, 4.43, 42.57], [-6.58, 3.15, 40.74], [-8.44, 4.4, 40.81], [-8.44, 6.97, 40.81], [-8.44, 5.68, 39.06], [-6.58, 6.93, 39.06], [-6.58, 4.43, 39.06], [-6.58, 3.15, 37.29], [-8.44, 4.4, 37.29], [-8.44, 6.96, 37.29], [-8.44, 5.68, 35.53], [-6.58, 6.93, 35.53], [-6.58, 4.43, 35.53], [-6.58, 3.15, 33.77], [-8.44, 4.4, 33.77], [-8.44, 6.96, 33.77], [-8.44, 5.68, 32.0], [-6.58, 6.93, 32.0], [-6.58, 4.43, 32.0], [-6.58, 3.12, 30.27], [-8.62, 4.36, 30.25], [-8.31, 6.94, 30.31], [-8.42, 5.59, 28.61], [-6.57, 7.09, 28.14], [-6.53, 4.77, 29.02], [-6.89, 3.02, 26.4], [-8.38, 4.2, 27.19], [-8.63, 7.12, 25.84], [-10.3, 8.21, 44.11], [-0.98, 9.42, 44.36], [-0.99, 1.96, 44.35], [-0.98, 0.62, 42.74], [-10.3, 1.86, 42.57], [-10.3, 9.49, 42.57], [-10.31, 8.21, 40.74], [-0.98, 9.46, 40.81], [-0.98, 1.91, 40.81], [-0.98, 0.62, 39.06], [-10.3, 1.87, 39.06], [-10.3, 9.49, 39.06], [-10.3, 8.21, 37.29], [-0.98, 9.46, 37.29], [-0.98, 1.9, 37.29], [-0.98, 0.62, 35.53], [-10.3, 1.87, 35.53], [-10.3, 9.49, 35.53], [-10.3, 8.21, 33.77], [-0.98, 9.46, 33.77], [-0.98, 1.9, 33.77], [-0.98, 0.62, 32.0], [-10.3, 1.87, 32.0], [-10.3, 9.49, 32.0], [-10.3, 8.2, 30.25], [-0.99, 9.35, 30.24], [-1.0, 1.8, 30.15], [-0.83, 0.67, 28.4], [-10.0, 2.02, 28.47], [-10.33, 9.6, 28.48], [-10.17, 8.33, 26.76], [-0.73, 9.69, 26.49], [-0.95, 2.32, 27.24], [-10.3, 3.15, 44.11], [-0.98, 4.37, 44.36], [-0.98, 7.01, 44.35], [-0.98, 5.68, 42.74], [-10.3, 6.92, 42.57], [-10.3, 4.43, 42.57], [-10.31, 3.15, 40.74], [-0.98, 4.4, 40.81], [-0.98, 6.97, 40.81], [-0.98, 5.68, 39.06], [-10.3, 6.93, 39.06], [-10.3, 4.43, 39.06], [-10.3, 3.15, 37.29], [-0.98, 4.4, 37.29], [-0.98, 6.96, 37.29], [-0.98, 5.68, 35.53], [-10.3, 6.93, 35.53], [-10.3, 4.43, 35.53], [-10.3, 3.15, 33.77], [-0.98, 4.4, 33.77], [-0.98, 6.96, 33.77], [-0.98, 5.68, 32.0], [-10.3, 6.93, 32.0], [-10.3, 4.43, 32.0], [-10.4, 3.19, 30.23], [-1.07, 4.3, 30.23], [-0.93, 6.84, 30.11], [-1.04, 5.75, 28.33], [-9.83, 7.13, 28.39], [-10.5, 4.6, 28.47], [-10.29, 3.34, 26.72], [-0.78, 4.66, 26.23], [-0.86, 7.39, 27.24]], "relaxed_positions_A": [[-2.88, 4.99, 6.84], [-1.11, 2.71, 7.42], [-2.58, 0.13, 7.29], [-1.18, 7.66, 7.33], [-0.95, 4.47, 7.13], [-2.73, 1.93, 7.21], [-1.04, 9.41, 6.92], [-2.81, 6.93, 7.2], [-5.57, 10.06, 8.52], [-3.72, 7.6, 8.66], [-5.61, 5.1, 8.62], [-3.76, 2.55, 8.66], [-3.59, 9.51, 8.66], [-5.59, 7.06, 8.67], [-3.86, 4.41, 8.54], [-5.59, 2.03, 8.72], [-2.82, 5.04, 10.2], [-0.91, 2.62, 10.31], [-2.75, 0.04, 10.26], [-0.96, 7.6, 10.29], [-0.82, 4.52, 10.26], [-2.77, 2.01, 10.27], [-1.01, 9.48, 10.2], [-2.81, 7.12, 10.28], [-5.59, 10.11, 11.85], [-3.69, 7.68, 11.85], [-5.56, 5.11, 11.85], [-3.73, 2.54, 11.85], [-3.59, 9.58, 11.85], [-5.55, 7.07, 11.85], [-3.83, 4.41, 11.85], [-5.59, 2.08, 11.85], [-2.79, 5.05, 13.45], [-0.89, 2.63, 13.45], [-2.76, 0.05, 13.45], [-0.93, 7.6, 13.45], [-0.8, 4.53, 13.45], [-2.76, 2.01, 13.45], [-1.04, 9.47, 13.45], [-2.79, 7.13, 13.45], [-5.59, 10.11, 15.05], [-3.69, 7.68, 15.05], [-5.56, 5.11, 15.05], [-3.73, 2.54, 15.05], [-3.59, 9.58, 15.05], [-5.55, 7.07, 15.05], [-3.83, 4.41, 15.05], [-5.59, 2.08, 15.05], [-2.79, 5.05, 16.65], [-0.89, 2.63, 16.65], [-2.76, 0.05, 16.65], [-0.93, 7.6, 16.65], [-0.8, 4.53, 16.65], [-2.76, 2.01, 16.65], [-1.04, 9.47, 16.65], [-2.79, 7.13, 16.65], [-5.59, 10.11, 18.25], [-3.69, 7.68, 18.25], [-5.56, 5.11, 18.25], [-3.73, 2.54, 18.25], [-3.59, 9.58, 18.25], [-5.55, 7.07, 18.25], [-3.83, 4.41, 18.25], [-5.59, 2.08, 18.25], [-2.81, 5.03, 19.89], [-0.9, 2.62, 19.84], [-2.77, 0.05, 19.86], [-0.94, 7.6, 19.83], [-0.8, 4.52, 19.85], [-2.77, 2.01, 19.84], [-1.04, 9.48, 19.86], [-2.8, 7.11, 19.82], [-5.67, 10.06, 21.6], [-3.71, 7.66, 21.38], [-5.58, 5.11, 21.51], [-3.77, 2.52, 21.41], [-3.67, 9.56, 21.42], [-5.57, 7.09, 21.46], [-3.85, 4.39, 21.52], [-5.63, 2.03, 21.46], [-2.79, 5.0, 23.15], [-0.93, 2.61, 23.0], [-2.78, 10.09, 23.01], [-0.96, 7.59, 23.0], [-0.83, 4.52, 23.02], [-2.85, 1.94, 22.99], [-1.07, 9.45, 22.98], [-2.82, 7.04, 22.91], [-5.2, 0.15, 24.99], [-3.84, 7.56, 24.38], [-5.33, 5.13, 24.79], [-3.98, 2.53, 24.4], [-3.42, 9.34, 24.64], [-5.66, 7.02, 24.62], [-3.63, 4.26, 24.86], [-5.83, 2.17, 24.67], [-8.47, 4.99, 6.84], [-6.7, 2.71, 7.42], [-8.17, 0.13, 7.29], [-6.78, 7.66, 7.33], [-6.54, 4.47, 7.13], [-8.33, 1.93, 7.21], [-6.63, 9.41, 6.92], [-8.4, 6.93, 7.2], [-11.16, 10.06, 8.52], [-9.32, 7.6, 8.66], [-0.02, 5.1, 8.62], [-9.35, 2.55, 8.66], [-9.18, 9.51, 8.66], [-11.18, 7.06, 8.67], [-9.46, 4.41, 8.54], [-11.18, 2.03, 8.72], [-8.41, 5.04, 10.2], [-6.5, 2.62, 10.31], [-8.34, 0.04, 10.26], [-6.55, 7.6, 10.29], [-6.41, 4.52, 10.26], [-8.36, 2.01, 10.27], [-6.6, 9.48, 10.2], [-8.4, 7.12, 10.28], [-11.18, 10.11, 11.85], [-9.28, 7.68, 11.85], [-11.15, 5.11, 11.85], [-9.32, 2.54, 11.85], [-9.19, 9.58, 11.85], [-11.14, 7.07, 11.85], [-9.43, 4.41, 11.85], [-11.18, 2.08, 11.85], [-8.39, 5.05, 13.45], [-6.48, 2.63, 13.45], [-8.35, 0.05, 13.45], [-6.53, 7.6, 13.45], [-6.39, 4.53, 13.45], [-8.35, 2.01, 13.45], [-6.63, 9.47, 13.45], [-8.39, 7.13, 13.45], [-11.18, 10.11, 15.05], [-9.28, 7.68, 15.05], [-11.15, 5.11, 15.05], [-9.32, 2.54, 15.05], [-9.19, 9.58, 15.05], [-11.14, 7.07, 15.05], [-9.43, 4.41, 15.05], [-11.18, 2.08, 15.05], [-8.39, 5.05, 16.65], [-6.48, 2.63, 16.65], [-8.35, 0.05, 16.65], [-6.53, 7.6, 16.65], [-6.39, 4.53, 16.65], [-8.35, 2.01, 16.65], [-6.63, 9.47, 16.65], [-8.39, 7.13, 16.65], [-11.18, 10.11, 18.25], [-9.28, 7.68, 18.25], [-11.15, 5.11, 18.25], [-9.32, 2.54, 18.25], [-9.19, 9.58, 18.25], [-11.14, 7.07, 18.25], [-9.43, 4.41, 18.25], [-11.18, 2.08, 18.25], [-8.39, 5.03, 19.89], [-6.49, 2.61, 19.85], [-8.33, 0.05, 19.86], [-6.52, 7.6, 19.84], [-6.39, 4.52, 19.89], [-8.35, 2.02, 19.83], [-6.6, 9.48, 19.9], [-8.37, 7.11, 19.8], [-11.13, 10.08, 21.46], [-9.26, 7.66, 21.36], [-11.13, 5.11, 21.45], [-9.35, 2.54, 21.4], [-9.11, 9.56, 21.46], [-11.13, 7.07, 21.4], [-9.39, 4.41, 21.55], [-0.02, 2.06, 21.41], [-8.41, 5.0, 23.26], [-6.57, 2.61, 23.01], [-8.36, 10.1, 23.17], [-6.55, 7.59, 23.06], [-6.36, 4.52, 23.19], [-8.36, 1.95, 22.95], [-6.57, 9.48, 23.44], [-8.34, 7.05, 22.88], [-0.21, 0.1, 24.64], [-9.41, 7.63, 24.23], [-0.02, 5.18, 24.62], [-9.43, 2.43, 24.37], [-9.51, 9.45, 24.53], [-11.12, 7.03, 24.49], [-9.57, 4.27, 24.81], [-0.02, 2.07, 24.51], [-2.85, 8.21, 44.11], [-4.71, 9.43, 44.36], [-4.71, 1.96, 44.35], [-4.71, 0.63, 42.74], [-2.84, 1.86, 42.57], [-2.85, 9.49, 42.57], [-2.85, 8.21, 40.74], [-4.71, 9.46, 40.81], [-4.71, 1.91, 40.81], [-4.71, 0.63, 39.06], [-2.85, 1.88, 39.06], [-2.85, 9.49, 39.06], [-2.85, 8.21, 37.29], [-4.71, 9.46, 37.29], [-4.71, 1.91, 37.29], [-4.71, 0.63, 35.53], [-2.85, 1.88, 35.53], [-2.85, 9.49, 35.53], [-2.85, 8.21, 33.77], [-4.71, 9.46, 33.77], [-4.71, 1.91, 33.77], [-4.71, 0.63, 32.0], [-2.85, 1.88, 32.0], [-2.85, 9.49, 32.0], [-2.78, 8.24, 30.23], [-4.52, 9.42, 30.2], [-4.84, 1.86, 30.29], [-4.71, 0.63, 28.51], [-3.36, 2.34, 28.42], [-2.73, 9.87, 28.35], [-2.6, 8.52, 26.69], [-5.27, 9.42, 26.82], [-3.56, 1.69, 25.92], [-2.85, 3.16, 44.11], [-4.71, 4.37, 44.36], [-4.71, 7.02, 44.35], [-4.71, 5.68, 42.74], [-2.84, 6.92, 42.57], [-2.85, 4.44, 42.57], [-2.85, 3.15, 40.74], [-4.71, 4.41, 40.81], [-4.71, 6.97, 40.81], [-4.71, 5.68, 39.06], [-2.85, 6.93, 39.06], [-2.85, 4.43, 39.06], [-2.85, 3.16, 37.29], [-4.71, 4.4, 37.29], [-4.71, 6.96, 37.29], [-4.71, 5.68, 35.53], [-2.85, 6.93, 35.53], [-2.85, 4.43, 35.53], [-2.85, 3.16, 33.77], [-4.71, 4.4, 33.77], [-4.71, 6.96, 33.77], [-4.71, 5.68, 32.0], [-2.85, 6.93, 32.0], [-2.85, 4.43, 32.0], [-2.85, 3.13, 30.26], [-4.48, 4.43, 30.18], [-4.89, 6.9, 30.24], [-4.76, 5.7, 28.52], [-3.21, 7.31, 28.46], [-2.85, 4.8, 28.12], [-2.62, 3.33, 26.65], [-5.75, 4.76, 26.5], [-3.28, 6.9, 25.91], [-6.57, 8.21, 44.11], [-8.44, 9.43, 44.36], [-8.44, 1.96, 44.35], [-8.44, 0.63, 42.74], [-6.57, 1.86, 42.57], [-6.57, 9.49, 42.57], [-6.58, 8.21, 40.74], [-8.44, 9.46, 40.81], [-8.44, 1.91, 40.81], [-8.44, 0.63, 39.06], [-6.57, 1.88, 39.06], [-6.57, 9.49, 39.06], [-6.57, 8.21, 37.29], [-8.44, 9.46, 37.29], [-8.44, 1.91, 37.29], [-8.44, 0.63, 35.53], [-6.57, 1.88, 35.53], [-6.57, 9.49, 35.53], [-6.57, 8.21, 33.77], [-8.44, 9.46, 33.77], [-8.44, 1.91, 33.77], [-8.44, 0.63, 32.0], [-6.57, 1.88, 32.0], [-6.57, 9.49, 32.0], [-6.57, 8.23, 30.25], [-8.57, 9.4, 30.25], [-8.25, 1.86, 30.25], [-8.39, 0.55, 28.54], [-6.47, 2.04, 28.06], [-6.54, 9.91, 29.08], [-6.8, 7.92, 26.36], [-8.18, 9.3, 27.05], [-8.7, 2.0, 26.0], [-6.57, 3.16, 44.11], [-8.44, 4.37, 44.36], [-8.44, 7.02, 44.35], [-8.44, 5.68, 42.74], [-6.57, 6.92, 42.57], [-6.57, 4.44, 42.57], [-6.58, 3.15, 40.74], [-8.44, 4.41, 40.81], [-8.44, 6.97, 40.81], [-8.44, 5.68, 39.06], [-6.57, 6.93, 39.06], [-6.57, 4.43, 39.06], [-6.57, 3.16, 37.29], [-8.44, 4.4, 37.29], [-8.44, 6.96, 37.29], [-8.44, 5.68, 35.53], [-6.57, 6.93, 35.53], [-6.57, 4.43, 35.53], [-6.57, 3.16, 33.77], [-8.44, 4.4, 33.77], [-8.44, 6.96, 33.77], [-8.44, 5.68, 32.0], [-6.57, 6.93, 32.0], [-6.57, 4.43, 32.0], [-6.58, 3.12, 30.25], [-8.6, 4.34, 30.26], [-8.32, 6.93, 30.32], [-8.42, 5.58, 28.61], [-6.57, 7.09, 28.15], [-6.53, 4.76, 29.02], [-6.9, 3.02, 26.39], [-8.38, 4.2, 27.21], [-8.61, 7.12, 25.83], [-10.3, 8.21, 44.11], [-0.98, 9.43, 44.36], [-0.98, 1.96, 44.35], [-0.98, 0.63, 42.74], [-10.3, 1.86, 42.57], [-10.3, 9.49, 42.57], [-10.3, 8.21, 40.74], [-0.98, 9.46, 40.81], [-0.98, 1.91, 40.81], [-0.98, 0.63, 39.06], [-10.3, 1.88, 39.06], [-10.3, 9.49, 39.06], [-10.3, 8.21, 37.29], [-0.98, 9.46, 37.29], [-0.98, 1.91, 37.29], [-0.98, 0.63, 35.53], [-10.3, 1.88, 35.53], [-10.3, 9.49, 35.53], [-10.3, 8.21, 33.77], [-0.98, 9.46, 33.77], [-0.98, 1.91, 33.77], [-0.98, 0.63, 32.0], [-10.3, 1.88, 32.0], [-10.3, 9.49, 32.0], [-10.29, 8.2, 30.24], [-0.97, 9.35, 30.25], [-1.01, 1.8, 30.16], [-0.81, 0.68, 28.4], [-10.02, 2.0, 28.49], [-10.32, 9.61, 28.48], [-10.17, 8.34, 26.75], [-0.75, 9.72, 26.51], [-0.95, 2.34, 27.26], [-10.3, 3.16, 44.11], [-0.98, 4.37, 44.36], [-0.98, 7.02, 44.35], [-0.98, 5.68, 42.74], [-10.3, 6.92, 42.57], [-10.3, 4.44, 42.57], [-10.3, 3.15, 40.74], [-0.98, 4.41, 40.81], [-0.98, 6.97, 40.81], [-0.98, 5.68, 39.06], [-10.3, 6.93, 39.06], [-10.3, 4.43, 39.06], [-10.3, 3.16, 37.29], [-0.98, 4.4, 37.29], [-0.98, 6.96, 37.29], [-0.98, 5.68, 35.53], [-10.3, 6.93, 35.53], [-10.3, 4.43, 35.53], [-10.3, 3.16, 33.77], [-0.98, 4.4, 33.77], [-0.98, 6.96, 33.77], [-0.98, 5.68, 32.0], [-10.3, 6.93, 32.0], [-10.3, 4.43, 32.0], [-10.41, 3.2, 30.22], [-1.07, 4.3, 30.25], [-0.93, 6.84, 30.12], [-1.03, 5.78, 28.3], [-9.84, 7.12, 28.38], [-10.49, 4.61, 28.5], [-10.29, 3.35, 26.74], [-0.78, 4.69, 26.25], [-0.87, 7.43, 27.25]], "largest_force_eV_per_A": 0.016}, "notes_on_the_results": {"warnings": ["The joined cell has rearranged, moving an atom of O in ZrO₂ by 1.6 Å, and another search could end elsewhere.", "The crystals have begun to react or mix, and the values include that. These atoms have lost at least half of their shortest bonds to their own crystal, and are bonded to the other: 2 O of ZrO₂ (from Zr to Al)."]}, "run_times": ["structure search with the learned potential PET-MAD and D3 (390 atoms): 1,529 s on 16 vCPUs (Intel Xeon).", "r²SCAN+rVV10 potentials and edges of a bulk crystal in our DFT code, 2 runs (3 to 8 atoms): 3 to 4 s each on 16 vCPUs (AMD EPYC).", "HSE06 band edges of a bulk crystal in our DFT code, 2 runs (3 to 8 atoms): 7 to 8 s each on 16 vCPUs (AMD EPYC, Intel Xeon).", "r²SCAN+rVV10 relaxation of a slab in our DFT code, 3 runs (192 to 390 atoms): 101 to 3,082 s each on 16 vCPUs (AMD EPYC, Intel Xeon).", "r²SCAN+rVV10 single point of a slab in our DFT code, 3 runs (192 to 390 atoms): 34 to 843 s each on 16 vCPUs (AMD EPYC, Intel Xeon)."]}